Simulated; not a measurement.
{"material": "amorphous Ge₂₄Sb₂₃Te₅₃", "family": "chalcogenide glasses", "design": {"Ge": 24, "As": 0, "Sb": 23, "Si": 0, "Ga": 0, "chalcogens": {"Te": 100}}, "nominal_atomic_percent": {"Ge": 24, "Sb": 23, "Te": 53.0}, "method": "One small cell of this glass, which a learned potential quenched from the melt. r²SCAN-D3 in the DFT code relaxed the atoms without spin, in a cell whose volume the potential had set, and HSE06 was run on the result. A gap lies between a cell's highest filled and lowest empty levels at Γ. The gap without tail states leaves about four orbitals per hundred atoms out of each band. The formation energy is from the elements' crystals, with no correction. The quench is many orders of magnitude faster than any real melt's, and the glass has no hydrogen or pores, so a deposited film may be denser or lighter. This composition may crystallise or unmix when it is really melted. In tests r²SCAN-D3 lowered the potential's resting cells by 20 to 75 meV/atom, so the potential's structures are approximate.", "check_against_measurements": "None of these values has been checked against measurements.", "atoms_in_the_cell": {"Ge": 19, "Sb": 18, "Te": 42}, "shows_crystalline_order": false, "formation_energy_ev_per_atom": 0.021, "r2scan_gap_ev": 0.491, "r2scan_gap_without_tail_states_ev": 0.962, "hse06_gap_ev": 0.703, "hse06_gap_without_tail_states_ev": 1.213, "relaxation": {"converged": true, "steps": 19, "energy_change_ev": -2.855, "largest_force_left_ev_per_angstrom": 0.046}, "structure_from_the_learned_potential": {"cubic_cell_side_angstrom": 13.678, "positions_angstrom": {"Ge": [[6.603, 8.49, 4.985], [8.346, 3.738, 9.444], [13.595, 9.704, 11.171], [1.195, 5.245, 0.178], [12.671, 8.71, 6.931], [10.466, 4.92, 10.19], [10.485, 0.68, 9.592], [5.374, 0.311, 0.529], [3.333, 1.6, 1.894], [13.002, 8.451, 13.275], [10.843, 5.621, 0.836], [9.649, 10.322, 12.003], [3.456, 0.772, 8.949], [8.383, 3.024, 13.557], [8.339, 3.037, 6.939], [4.204, 5.601, 8.499], [6.901, 13.183, 7.2], [2.546, 12.95, 5.016], [12.515, 1.909, 12.452]], "Sb": [[13.157, 5.799, 3.865], [6.709, 12.589, 4.48], [13.226, 10.321, 3.335], [9.156, 5.42, 3.883], [4.147, 3.588, 11.714], [5.528, 10.874, 10.206], [11.826, 11.86, 10.668], [3.875, 8.04, 0.34], [3.152, 8.119, 8.534], [8.735, 0.766, 3.508], [1.912, 13.07, 12.179], [4.525, 5.978, 2.364], [7.31, 10.695, 1.356], [9.087, 9.721, 8.04], [13.22, 1.126, 3.408], [2.681, 7.884, 5.674], [0.985, 10.256, 5.865], [2.545, 3.44, 5.781]], "Te": [[4.336, 9.893, 4.413], [4.455, 1.215, 4.378], [4.894, 5.293, 5.956], [4.287, 12.131, 7.701], [2.443, 10.266, 11.621], [11.593, 11.115, 7.547], [0.126, 7.789, 9.348], [7.279, 3.247, 3.968], [10.942, 6.0, 7.708], [11.394, 8.205, 4.316], [8.11, 13.538, 0.761], [12.527, 12.943, 13.212], [8.733, 5.619, 12.828], [1.587, 13.009, 2.345], [11.453, 12.57, 3.827], [4.604, 11.54, 1.259], [9.754, 0.716, 6.939], [12.191, 2.802, 9.794], [12.619, 5.933, 12.413], [7.028, 7.386, 2.456], [8.58, 10.408, 4.751], [8.364, 1.677, 11.083], [6.004, 1.968, 7.652], [7.007, 9.395, 12.511], [0.579, 0.918, 6.062], [11.029, 2.82, 0.873], [6.263, 5.233, 10.226], [11.417, 3.711, 4.718], [2.962, 6.276, 11.984], [4.716, 0.27, 11.454], [10.076, 8.312, 10.325], [0.956, 13.473, 9.582], [1.219, 8.1, 1.508], [8.097, 11.992, 9.517], [5.442, 3.766, 0.771], [1.82, 3.767, 2.998], [8.388, 6.22, 6.612], [6.027, 8.701, 8.392], [2.471, 3.722, 9.134], [1.404, 2.554, 13.011], [10.753, 9.291, 0.637], [0.615, 5.619, 6.488]]}}, "structure_relaxed_by_dft": {"cubic_cell_side_angstrom": 13.678, "positions_angstrom": {"Ge": [[6.784, 8.161, 4.86], [8.116, 3.917, 9.499], [0.032, 10.002, 11.028], [1.149, 5.446, 0.272], [13.063, 9.568, 7.155], [10.121, 5.294, 10.349], [10.277, 0.924, 9.899], [5.616, 0.009, 0.654], [3.848, 1.646, 1.575], [13.104, 8.611, 13.048], [10.91, 5.884, 0.783], [9.573, 10.375, 11.775], [3.375, 0.495, 9.14], [8.353, 3.002, 0.31], [7.772, 3.13, 7.096], [4.074, 5.553, 8.483], [6.207, 13.072, 7.186], [2.981, 12.903, 4.675], [12.418, 2.155, 12.646]], "Sb": [[13.388, 5.369, 4.047], [6.453, 12.694, 4.472], [12.914, 10.046, 3.574], [9.658, 5.122, 3.79], [3.991, 3.59, 11.739], [5.744, 10.408, 10.096], [11.868, 12.174, 10.529], [3.794, 8.248, 0.211], [3.276, 8.167, 8.416], [8.744, 0.672, 3.633], [1.647, 13.22, 12.547], [4.531, 6.406, 2.426], [7.642, 10.246, 1.403], [9.208, 9.924, 7.726], [13.406, 0.711, 3.226], [2.396, 7.662, 5.667], [1.295, 10.407, 5.555], [2.628, 3.167, 5.816]], "Te": [[4.308, 9.008, 4.049], [4.669, 1.474, 4.148], [4.937, 5.206, 6.04], [3.886, 11.927, 7.753], [2.498, 10.529, 11.738], [11.593, 11.708, 7.536], [0.182, 8.043, 9.191], [7.565, 3.29, 3.314], [11.135, 5.523, 7.698], [11.586, 8.273, 5.427], [8.348, 13.448, 0.867], [12.232, 13.226, 13.34], [8.708, 5.522, 12.993], [1.654, 12.618, 2.182], [11.4, 12.47, 3.804], [4.961, 11.29, 1.508], [9.658, 1.197, 7.321], [11.841, 3.066, 10.17], [12.708, 6.068, 12.361], [7.222, 7.276, 2.169], [8.318, 10.397, 4.353], [8.046, 1.827, 11.114], [5.354, 1.81, 7.837], [7.115, 9.056, 12.206], [0.886, 0.506, 5.887], [11.265, 3.099, 1.092], [6.032, 5.39, 10.342], [11.551, 3.339, 4.795], [2.841, 6.372, 11.947], [4.542, 0.311, 11.754], [10.217, 8.499, 9.94], [0.649, 13.625, 9.811], [1.183, 8.474, 1.399], [7.901, 12.112, 9.134], [5.355, 3.848, 0.646], [1.82, 3.738, 3.112], [8.697, 5.892, 6.509], [6.296, 8.546, 8.015], [2.278, 3.77, 9.212], [1.316, 2.724, 13.104], [10.771, 9.31, 0.386], [0.666, 5.035, 6.733]]}}, "run_times": ["a learned potential's quench at 0.5 K/ps in LAMMPS, 4 melts to a run, 4 runs (400 atoms): 7,332 to 8,342 s each on 4 vCPUs (AMD EPYC).", "a learned potential's quench of 6 small cells in LAMMPS (79 atoms): 287 s on 4 vCPUs (AMD EPYC).", "r²SCAN-D3 relaxation, 6 runs (78 to 79 atoms): 100 to 502 s each on 16 vCPUs (AMD EPYC, Intel Xeon).", "r²SCAN-D3 single point, 6 runs (78 to 79 atoms): 10 to 13 s each on 16 vCPUs (AMD EPYC).", "HSE06 single point, 6 runs (78 to 79 atoms): 34 to 54 s each on 16 vCPUs (AMD EPYC, Intel Xeon)."]}